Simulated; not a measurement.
{"formula": "La2MgZn16", "space_group": "R3m", "property": "plasma frequency and Fermi velocity", "method": {"name": "r²SCAN", "program": "The DFT code and BoltzTraP2 26.3.1", "known_error": "In our tests on 28 metals, its plasma frequencies missed the measured ones by 13% in the median and were mostly too high, most of all in the magnets Fe and FeSn, at 1.7 and 2.6 times the measured."}, "notes": ["BoltzTraP2 interpolated the bands from 1353 irreducible k-points. The sums over the Fermi surface are at 300 K, without spin–orbit coupling. The plasma frequency is Drude's, unscreened. All electrons are taken to have one mean free path λ, which isn't calculated. Correlations that make electrons heavier are left out."], "structure": {"cell": {"a": 9.062, "c": 13.279}, "sites": [["La", "3a", 0, 0, 0], ["La", "3a", 0, 0, 0.3215], ["Mg", "3a", 0, 0, 0.567], ["Zn", "3a", 0, 0, 0.768], ["Zn", "9b", 0.1638, 0.8362, 0.1486], ["Zn", "9b", 0.1683, 0.8317, 0.4942], ["Zn", "9b", 0.1697, 0.8303, 0.839], ["Zn", "18c", 0.0431, 0.3765, 0.3279]], "relaxed_in": "r²SCAN", "starting_structure": "a guess, made by putting other elements into another crystal's structure, and relaxing or resizing it with learned potentials"}, "values": {"plasma_frequency_eV": 3.84, "rms_fermi_velocity_1e5_m_per_s": 6.52, "resistivity_times_mean_free_path_1e-16_ohm_m2": 22.7, "lowest_plasma_frequency_eV": 3.77, "highest_plasma_frequency_eV": 3.98, "resistivity_times_mean_free_path_along_best_axis_1e-16_ohm_m2": 22.3, "resistivity_times_mean_free_path_along_worst_axis_1e-16_ohm_m2": 22.9}, "ground_state": {"method": "r²SCAN", "program": "dft", "energy_above_hull_meV_per_atom": 0, "magnetic_order": "none"}, "notes_on_the_results": {"notes": ["The plasma frequency is 3.77 eV in the ab plane and 3.98 along c, with a root mean square of 3.84.", "The resistivity times λ is 22.9 × 10⁻¹⁶ Ω m² in the ab plane and 22.3 along c, with a harmonic mean of 22.7."]}, "run_times": {"this_property": ["r²SCAN single point with band energies, 9 runs (19 atoms, 175 k-points): from 23 s (bands at 35 k-points) to 6.4 min (bands at 1,353 k-points) on 16 vCPUs, summing to 19 min.", "BoltzTraP2, band interpolation and Boltzmann transport, 5 runs (19 atoms): from 4 s (5 bands, 35 irreducible k-points) to 12 s (6 bands, 1,353 irreducible k-points) on 4 vCPUs (AMD EPYC), summing to 30 s.", "Together these used 5.0 vCPU-hours."]}}